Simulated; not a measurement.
{"series": "Single impacts of Ar at 14 eV on graphite(0001), at 60° from the normal", "what_changes": "the aim, and with it the azimuth", "about": "These values are gathered from the members' own records, and the series may have further members that aren't given here. A pair of members is compared in the methods that have both. The methods disagree on it if two put it in opposite orders, each by more than any stated margin, and it's otherwise too close to tell if one is within that margin. Signs are counted likewise. A percentage is null where the mean size is within the margin. Agreement between methods doesn't show that they're right.", "quantities": [{"quantity": "the share of its energy that the projectile takes away, in %", "methods_and_checks": ["Each value is from one trajectory of a neutral atom into a slab at rest, by Born–Oppenheimer dynamics in VASP in the functional that is named. In r²SCAN this method passed our check against measured scattering and trapping of noble gases on graphite, which doesn't test damage or sputtering. The periodic cells are small, which can change what leaves and the damage. Such cells were tested against much larger ones with Ar, on a learned potential. Where either cell lost an atom off its top, both lost as many in about 70%. The counts of broken bonds differed by 28% of their mean. Bonds are judged by distance."], "members": [{"member": "point 1 of an evenly scattered sequence", "note": "In r²SCAN: The Ar is reflected, and keeps 9.49 eV (67.8% of its energy). Nothing else leaves within 201 fs. No bond is left broken or new. Its own record lists a doubt.", "r²SCAN": 67.8, "PBEsol": 68.6}, {"member": "point 2 of an evenly scattered sequence", "note": "In r²SCAN: The Ar is reflected, and keeps 9.43 eV (67.3% of its energy). Nothing else leaves within 192 fs. No bond is left broken or new. Its own record lists a doubt.", "r²SCAN": 67.3}, {"member": "point 3 of an evenly scattered sequence", "note": "In r²SCAN: The Ar is reflected, and keeps 9.61 eV (68.7% of its energy). Nothing else leaves within 191 fs. No bond is left broken or new. Its own record lists a doubt.", "r²SCAN": 68.7}, {"member": "point 4 of an evenly scattered sequence", "note": "In r²SCAN: The Ar is reflected, and keeps 9.65 eV (68.9% of its energy). Nothing else leaves within 197 fs. No bond is left broken or new. Its own record lists a doubt.", "r²SCAN": 68.9}, {"member": "point 5 of an evenly scattered sequence", "note": "In r²SCAN: The Ar is reflected, and keeps 9.53 eV (68.0% of its energy). Nothing else leaves within 197 fs. No bond is left broken or new. Its own record lists a doubt.", "r²SCAN": 68.0, "PBEsol": 68.7}, {"member": "point 6 of an evenly scattered sequence", "note": "In r²SCAN: The Ar is reflected, and keeps 9.45 eV (67.5% of its energy). Nothing else leaves within 194 fs. No bond is left broken or new. Its own record lists a doubt.", "r²SCAN": 67.5}], "agreement": {"margin": 1.0, "PBEsol against r²SCAN": {"on_each_member's_sign": {"agree": 2, "disagree": 0}, "on_each_pair's_order": {"agree": 0, "disagree": 0, "too_close_to_tell": 1}, "mean_difference": 0.75, "mean_absolute_difference_as_percent_of_the_mean_size": 1.1, "mean_absolute_difference_in_changes_between_members_as_percent_of_their_mean_size": null}}}, {"quantity": "the projectile's greatest depth beneath the host's highest atom, in Å", "methods_and_checks": ["Each value is from one trajectory of a neutral atom into a slab at rest, by Born–Oppenheimer dynamics in VASP in the functional that is named. In r²SCAN this method passed our check against measured scattering and trapping of noble gases on graphite, which doesn't test damage or sputtering."], "members": [{"member": "point 1 of an evenly scattered sequence", "note": "Its own record lists a doubt.", "r²SCAN": -1.91, "PBEsol": -1.88}, {"member": "point 2 of an evenly scattered sequence", "note": "Its own record lists a doubt.", "r²SCAN": -1.91}, {"member": "point 3 of an evenly scattered sequence", "note": "Its own record lists a doubt.", "r²SCAN": -1.9}, {"member": "point 4 of an evenly scattered sequence", "note": "Its own record lists a doubt.", "r²SCAN": -1.9}, {"member": "point 5 of an evenly scattered sequence", "note": "Its own record lists a doubt.", "r²SCAN": -1.91, "PBEsol": -1.87}, {"member": "point 6 of an evenly scattered sequence", "note": "Its own record lists a doubt.", "r²SCAN": -1.91}], "agreement": {"margin": 0.1, "PBEsol against r²SCAN": {"on_each_member's_sign": {"agree": 2, "disagree": 0}, "on_each_pair's_order": {"agree": 0, "disagree": 0, "too_close_to_tell": 1}, "mean_difference": 0.035, "mean_absolute_difference_as_percent_of_the_mean_size": 1.8, "mean_absolute_difference_in_changes_between_members_as_percent_of_their_mean_size": null}}}, {"quantity": "the greatest kinetic energy of any of the slab's atoms, in eV", "methods_and_checks": ["Each value is from one trajectory of a neutral atom into a slab at rest, by Born–Oppenheimer dynamics in VASP in the functional that is named. In r²SCAN this method passed our check against measured scattering and trapping of noble gases on graphite, which doesn't test damage or sputtering."], "members": [{"member": "point 1 of an evenly scattered sequence", "note": "Its own record lists a doubt.", "r²SCAN": 0.65, "PBEsol": 0.67}, {"member": "point 2 of an evenly scattered sequence", "note": "Its own record lists a doubt.", "r²SCAN": 0.74}, {"member": "point 3 of an evenly scattered sequence", "note": "Its own record lists a doubt.", "r²SCAN": 0.75}, {"member": "point 4 of an evenly scattered sequence", "note": "Its own record lists a doubt.", "r²SCAN": 0.75}, {"member": "point 5 of an evenly scattered sequence", "note": "Its own record lists a doubt.", "r²SCAN": 0.68, "PBEsol": 0.68}, {"member": "point 6 of an evenly scattered sequence", "note": "Its own record lists a doubt.", "r²SCAN": 0.71}], "agreement": {"margin": 0.2, "PBEsol against r²SCAN": {"on_each_member's_sign": {"agree": 2, "disagree": 0}, "on_each_pair's_order": {"agree": 0, "disagree": 0, "too_close_to_tell": 1}, "mean_difference": 0.01, "mean_absolute_difference_as_percent_of_the_mean_size": 1.5, "mean_absolute_difference_in_changes_between_members_as_percent_of_their_mean_size": null}}}, {"quantity": "the potential energy at the step with the greatest force on the projectile, in eV", "methods_and_checks": ["Single points in VASP on structures from one r²SCAN trajectory for each member, counted from the slab at rest and the projectile far away. All the methods share those structures, and what an impact leaves is partly chance, so their agreement doesn't make a jump between members a trend. No such energy has been checked against a measurement."], "members": [{"member": "point 1 of an evenly scattered sequence", "note": "Its own record lists a doubt.", "r²SCAN": 2.66, "r²SCAN+rVV10": 2.52, "PBEsol": 2.42, "RPBE": 2.95}, {"member": "point 2 of an evenly scattered sequence", "note": "Its own record lists a doubt.", "r²SCAN": 2.52, "r²SCAN+rVV10": 2.38, "PBEsol": 2.29, "RPBE": 2.81}, {"member": "point 3 of an evenly scattered sequence", "note": "Its own record lists a doubt.", "r²SCAN": 2.98, "r²SCAN+rVV10": 2.84, "PBEsol": 2.71, "RPBE": 3.25}, {"member": "point 4 of an evenly scattered sequence", "note": "Its own record lists a doubt.", "r²SCAN": 3.01, "r²SCAN+rVV10": 2.86, "PBEsol": 2.73, "RPBE": 3.29}, {"member": "point 5 of an evenly scattered sequence", "note": "Its own record lists a doubt.", "r²SCAN": 2.66, "r²SCAN+rVV10": 2.52, "PBEsol": 2.42, "RPBE": 2.95}, {"member": "point 6 of an evenly scattered sequence", "note": "Its own record lists a doubt.", "r²SCAN": 2.48, "r²SCAN+rVV10": 2.34, "PBEsol": 2.26, "RPBE": 2.77}], "agreement": {"margin": 0.2, "all methods": {"on_each_member's_sign": {"agree": 6, "disagree": 0}, "on_each_pair's_order": {"agree": 8, "disagree": 0, "too_close_to_tell": 7}}, "r²SCAN+rVV10 against r²SCAN": {"on_each_member's_sign": {"agree": 6, "disagree": 0}, "on_each_pair's_order": {"agree": 8, "disagree": 0, "too_close_to_tell": 7}, "mean_difference": -0.142, "mean_absolute_difference_as_percent_of_the_mean_size": 5.2, "mean_absolute_difference_in_changes_between_members_as_percent_of_their_mean_size": 1.2}, "PBEsol against r²SCAN": {"on_each_member's_sign": {"agree": 6, "disagree": 0}, "on_each_pair's_order": {"agree": 8, "disagree": 0, "too_close_to_tell": 7}, "mean_difference": -0.247, "mean_absolute_difference_as_percent_of_the_mean_size": 9.1, "mean_absolute_difference_in_changes_between_members_as_percent_of_their_mean_size": 10.4}, "RPBE against r²SCAN": {"on_each_member's_sign": {"agree": 6, "disagree": 0}, "on_each_pair's_order": {"agree": 8, "disagree": 0, "too_close_to_tell": 7}, "mean_difference": 0.285, "mean_absolute_difference_as_percent_of_the_mean_size": 10.5, "mean_absolute_difference_in_changes_between_members_as_percent_of_their_mean_size": 3.2}}}]}